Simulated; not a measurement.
{"property": "binding of a point defect to a dislocation", "host": "Mo", "host_structure": "bcc", "dislocation": "⟨100⟩ edge dislocation", "burgers_vector": "⟨100⟩, 3.13 Å long", "line": "⟨011⟩", "glide_plane": "{011}", "defect": "In in place of Mo", "series": ["Substitutes for Mo, and its vacancy, at the ⟨100⟩ edge dislocation in Mo, by defect", "In in place of Mo at the dislocations of Mo, by dislocation", "Substitutional In at the ⟨100⟩ edge dislocation in bcc elements, by host"], "definition": "The defect's energy in the perfect crystal less that at its best place found at the core, each over the same cell without it, so that a positive value means attraction. The defect is defined by the atoms added and removed, and may take any shape.", "cell": "A periodic cell of 588 atoms, 8.9 Å long along the line, has two straight dislocations of opposite sign. Each lies 20 Å from the nearest other, and the cell was strained to cancel its mean normal stresses across the line, which leaves shear stresses of up to 0.5 GPa. One dislocation takes the defect.", "method": "Plane-wave PAW DFT in our DFT code, at 0 K, with no vibrations or spin–orbit coupling. Every run has a cutoff of 330 eV (the middle of its fade, and below the program's default for many elements) and Gaussian smearing of 0.25 eV. PBEsol relaxed the structures, at its own lattice. The values in r²SCAN and RPBE are single points on those, scaled to each one's own volume. Each supercell's energy follows our DFT code's search for lower electronic states, magnetic ones included. The reference is a perfect supercell of 252 atoms with the same length along the line. Forces are under 0.02 eV/Å, with the atoms over 11 Å across the line from the defect held, on a 1×1×2 k-mesh that is shifted by a quarter step. Half-shifted meshes of 2×2×7 and 3×3×7 in the two cells, run from the same moments with no new search, change PBEsol's binding by +0.01 eV, which is added to each method's value. They also decide between places within 0.08 eV.", "search": "At the core the learned potential PET-MAD made 47 relaxations, from unlike sites and from random leaps. DFT relaxed 5 structures: the lowest of those and some sites picked for their strain or bonding. The perfect crystal was searched likewise, with 1 in DFT.", "known_errors": "This kind of calculation narrowly missed its check against measurements. r²SCAN gave 9 of 13 bindings within a factor of 1.5 (median error 18%), while H in Al, N in Fe, O in Ta and Ag in Al were 36 to 70% too weak. Differences between like cases had 13 of 16 signs right, but a median error of 53%, where 50% was allowed. That covers only the hosts Al, Fe, Ni, Cu, Ag, Ta and W. In a test with embedded-atom potentials, this cell bound a vacancy 3% more strongly in W and 0% more strongly in Fe than a cell over twice as wide. In 5 DFT repeats, a line at least half as long again changed the binding by 0.015 eV (3%) on average. In 11 random cases, a search twice as wide and from another seed changed none by over 0.03 eV (3%). On nine bindings in Al, Cu, Mo and W, eight of them in smaller cells, r²SCAN in VASP differed by 0.012 eV (2%) on average, and by at most 0.035 eV (9%). On 27 in Al, Nb and Ta it differed by 0.029 eV (4%) on average, and most for Fe, whose moments differed too: by 0.12 eV (14%) in Ta, and by 0.23 eV in Nb, where our DFT code found no binding. In 58 tests of r²SCAN, PBEsol and RPBE on small cells, these settings gave forces within 0.5% of those at 600 eV with the default cores.", "binding_energy_eV": {"PBEsol": 1.46, "r²SCAN": 1.48, "RPBE": 1.45}, "agreement": "All find attraction. They span 0.03 eV, or 2% of their mean size.", "by_place": {"about": "PBEsol's binding at each unlike place that it relaxed, on the relaxations' mesh, plus the finer meshes' change of the best place's binding. So the other rows can be 0.1 eV off.", "columns": ["x from the core's middle (Å)", "y", "the clean site's volume (% over the crystal's)", "nearest atoms", "binding (eV)"], "rows": [[-0.8, 3.0, 18.1, "13 Mo at 2.92–3.63 Å", 1.46], [0.8, 2.9, 12.5, "13 Mo at 2.96–3.69 Å", 1.44], [0.8, 1.1, 23.7, "9 Mo at 2.69–3.22 Å", 1.33], [0.7, -1.1, -6.2, "11 Mo at 2.67–3.30 Å", 0.43], [3.9, -14.6, -0.3, "14 Mo at 2.78–3.14 Å", -0.03, "between the dislocations"]]}, "structures_in_PBEsol": {"about": "Of the main states. Atoms are given in Å from the guest, with z along the line, and at the core y normal to {011}. The crystal's nearest neighbours are 2.71 Å apart. A Löwdin charge depends on its basis, and suits only a comparison of the two places.", "clean_core": {"atoms_unlike_the_crystal's_by_common_neighbour_analysis_in_4.43_ang_of_line": {"other": 12}}, "at_the_core": {"ang_from_the_core's_middle": 3.1, "side": "away from the extra half-plane (stretched)", "clean_site's_Voronoi_volume_percent_over_the_crystal's": 18.1, "nearest_atoms": "13 Mo at 2.92–3.63 Å", "ang_off_its_site": 0.21, "host_atoms_that_moved_over_0.3_bonds": 0, "Lowdin_charge_e": -0.87, "moment_added_to_the_cell_muB": 0.0, "atoms": ["In 0.00 0.00 0.00", "Mo 1.75 2.34 0.00", "Mo -2.35 -1.73 0.00", "Mo 1.93 0.11 -2.23", "Mo 1.93 0.11 2.23", "Mo -0.67 -1.75 2.31", "Mo -0.67 -1.75 -2.31", "Mo -1.77 2.44 0.00", "Mo 2.35 -1.95 0.00", "Mo -2.08 0.40 2.24", "Mo -2.08 0.40 -2.24", "Mo -0.01 2.25 -2.19", "Mo -0.01 2.25 2.19", "Mo 3.62 0.26 0.00", "Mo -3.72 0.51 0.00"]}, "in_the_perfect_crystal": {"nearest_atoms": "14 Mo at 2.78–3.12 Å", "ang_off_its_site": 0.0, "host_atoms_that_moved_over_0.3_bonds": 0, "Lowdin_charge_e": -0.79, "moment_added_to_the_cell_muB": 0.0, "atoms": ["In 0.00 0.00 0.00", "Mo -1.61 0.00 -2.27", "Mo 1.61 0.00 2.27", "Mo -1.61 -2.28 0.00", "Mo 1.61 0.00 -2.27", "Mo 1.61 2.28 0.00", "Mo -1.61 0.00 2.27", "Mo -1.61 2.28 0.00", "Mo 1.61 -2.28 0.00", "Mo 0.00 -2.20 -2.20", "Mo 0.00 2.20 2.20", "Mo 0.00 -2.20 2.20", "Mo 0.00 2.21 -2.20", "Mo -3.12 0.00 0.00", "Mo 3.12 0.00 0.00"]}}, "run_times": ["PBEsol relaxation of the host alone in the dipole's cell, with a search for lower electronic states, in our DFT code (588 atoms): 166 s on one H200.", "a search of a defect's sites and shapes, with the learned potential PET-MAD, 2 runs (252 to 588 atoms): 107 to 260 s each on 16 vCPUs (AMD EPYC).", "PBEsol relaxation of the defect in the dipole's cell, with a search for lower electronic states, in our DFT code, 5 runs (588 atoms): 156 to 203 s each on one H100.", "PBEsol single point of the host alone in the dipole's cell, on a finer mesh, in our DFT code (588 atoms): 70 s on one H200.", "PBEsol single point of the defect in the dipole's cell, on a finer mesh, in our DFT code, 2 runs (588 atoms): 82 to 83 s each on one H100.", "r²SCAN single point of the defect in the dipole's cell, with a search for lower electronic states, in our DFT code (588 atoms): 256 s on one H100.", "r²SCAN single point of the host alone in the dipole's cell, with a search for lower electronic states, in our DFT code (588 atoms): 254 s on one H200.", "RPBE single point of the defect in the dipole's cell, with a search for lower electronic states, in our DFT code (588 atoms): 137 s on one H100.", "RPBE single point of the host alone in the dipole's cell, with a search for lower electronic states, in our DFT code (588 atoms): 136 s on one H200.", "PBEsol relaxation of the host alone in the perfect supercell, with a search for lower electronic states, in our DFT code (252 atoms): 1,207 s on 16 vCPUs (AMD EPYC).", "PBEsol relaxation of the defect in the perfect supercell, with a search for lower electronic states, in our DFT code (252 atoms): 35 s on one H100.", "PBEsol single point of the host alone in the perfect supercell, on a finer mesh, in our DFT code (252 atoms): 23 s on one H200.", "PBEsol single point of the defect in the perfect supercell, on a finer mesh, in our DFT code (252 atoms): 27 s on one H100.", "r²SCAN single point of the defect in the perfect supercell, with a search for lower electronic states, in our DFT code (252 atoms): 54 s on one H100.", "r²SCAN single point of the host alone in the perfect supercell, with a search for lower electronic states, in our DFT code (252 atoms): 2,073 s on 16 vCPUs (AMD EPYC).", "RPBE single point of the defect in the perfect supercell, with a search for lower electronic states, in our DFT code (252 atoms): 37 s on one H100.", "RPBE single point of the host alone in the perfect supercell, with a search for lower electronic states, in our DFT code (252 atoms): 1,298 s on 16 vCPUs (AMD EPYC)."]}